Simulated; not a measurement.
{"series": "Competing phases: perovskite ATiO₃ with 1 Ba for A and 1 Zr for Ti in 8 formula units, with its cations in a quasi-random order, stress-free", "what_changes": "A", "about": "These values are gathered from the members' own records, and the series may have further members that aren't given here. A pair of members is compared in the methods that have both. The methods disagree on it if two put it in opposite orders, each by more than any stated margin, and it's otherwise too close to tell if one is within that margin. Signs are counted likewise. A percentage is null where the mean size is within the margin. Agreement between methods doesn't show that they're right.", "quantities": [{"quantity": "its energy over the compounds into which it could split, in meV per formula unit", "methods_and_checks": ["DFT in VASP at 0 K, in small ordered cells, from structures that the learned potential PET-MAD proposed. Each functional has its own relaxations, but for HSE06, which is on the r²SCAN+rVV10 structures. For such cells it has no check against measurements. A doped cell is one arrangement in one shape of cell, either of which can decide the sign of a change."], "members": [{"member": "Ca", "r²SCAN+rVV10": 147.2, "PBEsol": 123.3, "LDA": 145.2, "HSE06": 130.0}, {"member": "Sr", "r²SCAN+rVV10": 82.3, "PBEsol": 66.1, "LDA": 75.6, "HSE06": 78.3}], "agreement": {"margin": 1.5, "all methods": {"on_each_member's_sign": {"agree": 2, "disagree": 0}, "on_each_pair's_order": {"agree": 1, "disagree": 0}}, "PBEsol against r²SCAN+rVV10": {"on_each_member's_sign": {"agree": 2, "disagree": 0}, "on_each_pair's_order": {"agree": 1, "disagree": 0}, "mean_difference": -20.0, "mean_absolute_difference_as_percent_of_the_mean_size": 17.5, "mean_absolute_difference_in_changes_between_members_as_percent_of_their_mean_size": 11.9}, "LDA against r²SCAN+rVV10": {"on_each_member's_sign": {"agree": 2, "disagree": 0}, "on_each_pair's_order": {"agree": 1, "disagree": 0}, "mean_difference": -4.35, "mean_absolute_difference_as_percent_of_the_mean_size": 3.8, "mean_absolute_difference_in_changes_between_members_as_percent_of_their_mean_size": 7.2}, "HSE06 against r²SCAN+rVV10": {"on_each_member's_sign": {"agree": 2, "disagree": 0}, "on_each_pair's_order": {"agree": 1, "disagree": 0}, "mean_difference": -10.6, "mean_absolute_difference_as_percent_of_the_mean_size": 9.2, "mean_absolute_difference_in_changes_between_members_as_percent_of_their_mean_size": 20.3}}}]}